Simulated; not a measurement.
{"series": "Adsorption of trimethylsilyl compounds, Me3SiX, on diamond(100)-(2×1), with one H on each dimer atom", "what_changes": "the group X", "about": "These values are gathered from the members' own records, and the series may have further members that aren't given here. A pair of members is compared in the methods that have both. The methods disagree on it if two put it in opposite orders, each by more than any stated margin, and it's otherwise too close to tell if one is within that margin. Signs are counted likewise. A percentage is null where the mean size is within the margin. Agreement between methods doesn't show that they're right.", "quantities": [{"quantity": "adsorption energy, in eV", "methods_and_checks": ["Plane-wave PAW DFT, with one adsorbate in a periodic slab's cell. A learned potential proposed the poses, r²SCAN+rVV10 relaxed the best, and the other functionals took its lowest structure, which they relaxed again on metals and left as it was elsewhere, so another form may be lower in them. Each value is for the lowest structure found in which the adsorbate stays whole, counted from the clean slab and the free adsorbate, and is negative for binding. A member that reacted in every start, or in effect in its lowest structure, is missing. Reactions weren't searched for and no barrier was calculated, so a member with no remark on a lower product may be only metastable too. Members can also differ in their cell, as each one's coverage shows, and unlike surfaces in their slab's thickness and in how fully they're ended."], "members": [{"member": "SiMe3Cl", "note": "1.0 per nm²; no bond to the surface; its class is unchecked against measurements", "r²SCAN+rVV10": -0.36, "rev-vdW-DF2": -0.32, "RPBE-D3": -0.36, "HSE06-D3": -0.4, "ωB97M-V": -0.43}, {"member": "SiMe3(OMe)", "note": "1.0 per nm²; no bond to the surface; its class is unchecked against measurements", "r²SCAN+rVV10": -0.43, "rev-vdW-DF2": -0.37, "RPBE-D3": -0.42, "HSE06-D3": -0.45, "ωB97M-V": -0.52}, {"member": "SiMe3(OEt)", "note": "1.0 per nm²; no bond to the surface; its class is unchecked against measurements", "r²SCAN+rVV10": -0.51, "rev-vdW-DF2": -0.43, "RPBE-D3": -0.5, "HSE06-D3": -0.52, "ωB97M-V": -0.61}, {"member": "SiMe3(NMe2)", "note": "1.0 per nm²; no bond to the surface; its class is unchecked against measurements", "r²SCAN+rVV10": -0.53, "rev-vdW-DF2": -0.46, "RPBE-D3": -0.51, "HSE06-D3": -0.55, "ωB97M-V": -0.65}, {"member": "SiMe3(NEt2)", "note": "1.0 per nm²; no bond to the surface; its class is unchecked against measurements", "r²SCAN+rVV10": -0.58, "rev-vdW-DF2": -0.51, "RPBE-D3": -0.57, "HSE06-D3": -0.61, "ωB97M-V": -0.7}, {"member": "SiMe3(NC4H8)", "note": "1.0 per nm²; no bond to the surface; its class is unchecked against measurements", "r²SCAN+rVV10": -0.63, "rev-vdW-DF2": -0.55, "RPBE-D3": -0.61, "HSE06-D3": -0.65, "ωB97M-V": -0.78}, {"member": "SiMe3(NHSiMe3)", "note": "1.0 per nm²; no bond to the surface; its class is unchecked against measurements", "r²SCAN+rVV10": -0.57, "rev-vdW-DF2": -0.5, "RPBE-D3": -0.57, "HSE06-D3": -0.64, "ωB97M-V": -0.69}], "agreement": {"margin": 0.05, "all methods": {"on_each_member's_sign": {"agree": 7, "disagree": 0}, "on_each_pair's_order": {"agree": 14, "disagree": 0, "too_close_to_tell": 7}}, "rev-vdW-DF2 against r²SCAN+rVV10": {"on_each_member's_sign": {"agree": 7, "disagree": 0}, "on_each_pair's_order": {"agree": 14, "disagree": 0, "too_close_to_tell": 7}, "mean_difference": 0.0671, "mean_absolute_difference_as_percent_of_the_mean_size": 13.0, "mean_absolute_difference_in_changes_between_members_as_percent_of_their_mean_size": 13.7}, "RPBE-D3 against r²SCAN+rVV10": {"on_each_member's_sign": {"agree": 7, "disagree": 0}, "on_each_pair's_order": {"agree": 15, "disagree": 0, "too_close_to_tell": 6}, "mean_difference": 0.01, "mean_absolute_difference_as_percent_of_the_mean_size": 1.9, "mean_absolute_difference_in_changes_between_members_as_percent_of_their_mean_size": 8.5}, "HSE06-D3 against r²SCAN+rVV10": {"on_each_member's_sign": {"agree": 7, "disagree": 0}, "on_each_pair's_order": {"agree": 14, "disagree": 0, "too_close_to_tell": 7}, "mean_difference": -0.03, "mean_absolute_difference_as_percent_of_the_mean_size": 5.8, "mean_absolute_difference_in_changes_between_members_as_percent_of_their_mean_size": 19.7}, "ωB97M-V against r²SCAN+rVV10": {"on_each_member's_sign": {"agree": 7, "disagree": 0}, "on_each_pair's_order": {"agree": 16, "disagree": 0, "too_close_to_tell": 5}, "mean_difference": -0.11, "mean_absolute_difference_as_percent_of_the_mean_size": 21.3, "mean_absolute_difference_in_changes_between_members_as_percent_of_their_mean_size": 27.4}}}]}